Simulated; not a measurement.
{"formula": "YNi4", "space_group": "C2/m", "property": "magnetocrystalline anisotropy and orbital moments", "method": {"name": "r²SCAN with spin–orbit coupling, in the projected form, by second variation, summed by tetrahedra, without the spins' canting", "program": "dft", "known_error": "On 20 ferromagnetic metals in our tests, given their measured structures and orders, it had the measured easy direction for 16 and the anisotropy constant within a factor of two for 10, but another order can reverse its sign. r²SCAN has no unique form for spins that can tilt. On 60 random magnets with small cells, in the DFT code but with smearing, older PAW data and coarser k-meshes, the spin–orbit part in its multicollinear form, which we trust less, differed from the projected form's by a median of 21%, and had the other sign for 6."}, "notes": ["The anisotropy field is 2K/M, the magnetic hardness is √(K/μ₀M²), and the bound on the energy product is for a coercivity as large as that field.", "The anisotropy is for 0 K, and includes the dipolar energy. We haven't tested the orbital moments against measurements.", "An element's sites are numbered as they come in the structure."], "caution": "The crystal's structure or ground state is in some doubt; see the notes after the results.", "structure": {"cell": {"a": 4.813, "b": 8.447, "c": 10.114, "beta": 99.44}, "sites": [["Y", "2a", 0, 0, 0], ["Y", "4i", 0.13, 0, 0.3567], ["Ni", "4g", 0, 0.3347, 0], ["Ni", "4i", 0.4301, 0, 0.8002], ["Ni", "8j", 0.1321, 0.3206, 0.4027], ["Ni", "8j", 0.1847, 0.2502, 0.8041]], "relaxed_in": "r²SCAN", "starting_structure": "a guess, made by putting other elements into another crystal's structure, and relaxing or resizing it with learned potentials"}, "values": {"anisotropy_constant_MJ_per_m3": 0.13, "anisotropy_energy_meV_per_magnetic_atom": 0.014, "easy_axis": "[1 0 −0.48]", "hard_axis": "[1 0 0.47]", "direction_is_clear_of_the_k_point_error": true, "anisotropy_field_T": 1.6, "magnetic_hardness_parameter": 1.99, "bound_on_the_energy_product_kJ_per_m3": 8, "spin_magnetisation_T": 0.2, "orbital_moments_μB": {"spins along [1 0 −0.48]": {"Y1": -0.004, "Y2": -0.004, "Ni1": 0.027, "Ni2": 0.028, "Ni3": 0.024, "Ni4": 0.03}, "spins along b": {"Y1": -0.004, "Y2": -0.004, "Ni1": 0.029, "Ni2": 0.031, "Ni3": 0.029, "Ni4": 0.028}}}, "ground_state": {"method": "r²SCAN", "program": "dft", "energy_above_hull_meV_per_atom": 19, "magnetic_order": "ferromagnetic", "kind_of_order_is_decided_in_this_method": false}, "notes_on_the_results": {"notes": ["Spin–orbit coupling is added to the collinear state by second variation. In r²SCAN the spin moments within atomic spheres are Y1 −0.07, Y2 −0.07, Ni1 0.40, Ni2 0.42, Ni3 0.31, Ni4 0.42 μB.", "The easiest direction is [1 0 −0.48]. Spins along b cost 0.0137 meV per magnetic atom more, and along [1 0 0.47], the hardest, 0.0149. The barrier between the first two is K = 0.130 MJ/m³, to within about 0.018 from the k-points and how they are summed.", "In meV per magnetic atom, the energy along b less that along [1 0 −0.48] is made of +0.0126 from spin–orbit coupling in second variation with smearing, +0.0007 from removing the smearing and +0.0004 from the dipolar fields between the atoms (without a sample's shape). Half the change in each element's spin–orbit energy is Y +0.0002, Ni +0.0121. That splits what two elements cause together equally between them, and would add up to the first part if second order were exact.", "Orbital moments are means over a site's atoms, projected on orthogonalised (Löwdin) atomic orbitals, in second variation, and positive where parallel to the atom's spin.", "The dipolar part is summed over the spin density of the run without spin–orbit coupling. It leaves out each atom's field on itself, taking an atom to be all the points that lie nearest to it.", "In its projected form, r²SCAN sees the spin density only along the direction that is being tested, so a tilt of the spins away from that direction has no exchange field. Symmetry lets the spins cant when they lie along some of these directions. The projected form leaves out the energy of that canting, which can exceed the whole anisotropy, and reverse its sign.", "The finest k-mesh has 1,960 points. The directions' energies are summed on it by tetrahedra, which have no smearing but converge more slowly with the k-mesh. The density, the spin and orbital moments and the elements' shares have a Gaussian smearing of 0.1 eV. The PAW data and the cutoff, of 528 eV, are the defaults of the DFT code.", "The remaining notes are on the crystal's structure and ground state.", "The magnetic order is undecided, since the lowest states are too close to rank with confidence. DFT often gives a metal weak moments that the real one lacks, so this one's may not be real."]}, "run_times": {"this_property": ["r²SCAN single point (15 atoms, 245 k-points, spin-polarised): 29 s on 8 vCPUs (Intel Xeon).", "NumPy and SciPy, dipolar sum over the spin density: 4 s on 8 vCPUs (Intel Xeon).", "r²SCAN single point with force-theorem magnetic anisotropy, continued from the converged state (15 atoms, 245 k-points, 1,960-point k-mesh for the non-self-consistent bands, spin-polarised): 7.2 min on 8 vCPUs (Intel Xeon).", "Together these used 62 vCPU-minutes."]}}